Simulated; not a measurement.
{"formula": "Ba6BiTe2At3", "space_group": "C2/m", "property": "plasma frequency and Fermi velocity", "method": {"name": "r²SCAN+rVV10", "program": "The DFT code and BoltzTraP2 26.3.1", "known_error": "In our tests on 28 metals, its plasma frequencies missed the measured ones by 13% in the median and were mostly too high, most of all in the magnets Fe and FeSn, at 1.7 and 2.6 times the measured."}, "notes": ["BoltzTraP2 interpolated the bands from 286 irreducible k-points. The sums over the Fermi surface are at 300 K, without spin–orbit coupling. The plasma frequency is Drude's, unscreened. All electrons are taken to have one mean free path λ, which isn't calculated. Correlations that make electrons heavier are left out.", "The remaining notes are on the crystal's structure and ground state.", "Nearly all the compounds of At from which the hull is built are copies of like elements' compounds, so a missing competing phase is likelier than usual.", "Spin–orbit coupling, left out unless a result names it, is strong in At. In our r²SCAN tests it raised four astatides' formation energies by 0.2 eV per At atom, lowered KAtF₄'s by as much, and narrowed the astatides' gaps by up to 0.9 eV."], "structure": {"cell": {"a": 8.695, "b": 15.061, "c": 8.714, "beta": 109.42}, "sites": [["Ba", "4i", 0.2568, 0, 0.7745], ["Ba", "8j", 0.2408, 0.166, 0.2248], ["Bi", "2a", 0, 0, 0], ["Te", "4g", 0, 0.3334, 0], ["At", "2d", 0, 0.5, 0.5], ["At", "4h", 0, 0.1672, 0.5]], "relaxed_in": "r²SCAN+rVV10", "starting_structure": "a guess, made by putting other elements into another crystal's structure, with its cell estimated from like compounds, by learned potentials and a fit to DFT's volumes"}, "values": {"plasma_frequency_eV": 2.87, "rms_fermi_velocity_1e5_m_per_s": 5.92, "resistivity_times_mean_free_path_1e-16_ohm_m2": 36.4, "lowest_plasma_frequency_eV": 2.68, "highest_plasma_frequency_eV": 2.98, "resistivity_times_mean_free_path_along_best_axis_1e-16_ohm_m2": 33.9, "resistivity_times_mean_free_path_along_worst_axis_1e-16_ohm_m2": 40.4}, "ground_state": {"method": "r²SCAN+rVV10", "program": "dft", "energy_above_hull_meV_per_atom": 0, "magnetic_order": "none"}, "notes_on_the_results": {"notes": ["The plasma frequency is 2.98 eV along b, 2.94 at 15° from a and 2.68 at 15° from the normal to the ab plane, with a root mean square of 2.87. On their own k-mesh, these sums have 0.40 states per eV and atom at the Fermi level.", "The resistivity times λ is 33.9 × 10⁻¹⁶ Ω m² along b, 35.5 at 9° from a and 40.4 at 9° from the normal to the ab plane, with a harmonic mean of 36.4."]}, "run_times": {"this_property": ["r²SCAN+rVV10 single point with band energies, 5 runs (12 atoms, 100 k-points): from 74 s (bands at 129 k-points) to 2.1 min (bands at 320 k-points) on 16 vCPUs (Intel Xeon), summing to 8.4 min.", "BoltzTraP2, band interpolation and Boltzmann transport, 3 runs (12 atoms): from 3 s (4 bands, 46 irreducible k-points) to 3 s (5 bands, 286 irreducible k-points) on 4 vCPUs (AMD EPYC), summing to 9 s.", "Together these used 2.3 vCPU-hours."]}}